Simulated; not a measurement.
{"series": "Thermal ALD on RuAl(110) from [RuCl2(CO)3]2", "what_changes": "the co-reactant", "about": "These values are gathered from the members' own records, and the series may have further members that aren't given here. A pair of members is compared in the methods that have both. The methods disagree on it if two put it in opposite orders, each by more than any stated margin, and it's otherwise too close to tell if one is within that margin. Signs are counted likewise. A percentage is null where the mean size is within the margin. Agreement between methods doesn't show that they're right.", "quantities": [{"quantity": "the lowest temperature at which the film grows, limited or not, in K", "methods_and_checks": ["Our own mean-field simulations of thermal ALD on one face of the film, every 25 °C from 50 to 650 °C, with rate constants from plane-wave DFT: rev-vdW-DF2's structures and vibrations, and each functional's single points. Doses are 10 Pa of the precursor for 2 s and 100 Pa of each co-reactant for 10 s. optB88-vdW is close kin to rev-vdW-DF2, and RPBE has no dispersion, which can give a molecule a false barrier to landing. The model has only the film's own surface and buries free carbon only where a quantity says so, so it can miss the decomposition that ends a real window. It assumes that by-products never return, so that an uphill cycle can run, that a dose of Si or B limits itself, and that just one layer of a compound film can react in a cycle, and mixes freely. It also assumes that H and a co-reactant's own species don't crowd the precursor's, though in DFT's layers they do. Many windows rest on that, so a note gives rev-vdW-DF2's value with shared crowding where it differs. Each cycle has its own list of steps, whose choice can change a carbon-bearing precursor's growth hundreds of times, and decide whether there is any. A full layer can jam, since a step's products need their whole size in it, which can give a false lack of growth. Growth can be very sensitive to those sizes: making one residue 7% smaller cut one cycle's a hundredfold, and giving fragments that differ only in H their own sizes, in place of one, moved some onsets by over 200 K, in several functionals alike. Growth counts as the film's where it's near its composition, the precursor doesn't go on depositing with its residues, and no one foreign solid stays favoured, with over one atom a nm² of its foreign elements on the face, through all the doses (in unlimited growth, the precursor's) of the last cycle, or of most of the last ones where they swing. One usually is after some dose, so a real film may be impure. Growth doesn't count as self-limited where a longer dose of the precursor, or of a co-reactant with Al or Zn, was found to raise the deposit steeply, to several layers. All four functionals put every checked deposition from a halide, a carbonyl or RuO4 too far uphill, by about half of its enthalpy's mean size, so a lack of growth, or etching, may be false even where they agree. This model missed our pass mark against published processes (70% of each outcome right, and temperatures within 50 K, better than guessing their median and 75% in order). So did an earlier version, whose cases guided its changes. It ran at its own doses, on flat faces, and is fitted to no case, but wasn't built blind to any. Growth counted, self-limited or not, at any temperature that the paper tried, unless one foreign solid stayed favoured. The figures are rev-vdW-DF2's. Its new cases are too few for a pass. Of 6 processes that grew the metal, it grew it in 3, but all of those are just old cases with one more dose. In 6 that grew an oxide or a nitride, it grew no metal, but nothing else either. For 7 precursors, its temperatures of decomposition were a mean 219 K from the published ones (42% of the absolute temperature; +162 K with its sign), or 120 K (23%; +40 K) if their carbon can become graphite, against 85 K for guessing their median. Many of the published ones are only upper bounds, and one is disputed. On the old cases, which are no test of the changes, it grew the metal in 19 of the 24 that did (RPBE in 4, and rev-vdW-DF2 in 2 if every adsorbate crowds every other), and wrongly in 3 of the 11 that didn't. It was off by 78 K (16%; +58 K) in 18 lowest reported temperatures of growth, against 47 K for guessing, and by 267 K (50%; +255 K) in 8 of decomposition, or 126 K (24%; +37 K) with graphite, against 86 K. Temperatures outside 50 to 650 °C count as those ends, and without graphite 9 of the 15 precursors didn't decompose below 650 °C. Most of the processes that grew the metal burn the ligands of Ru, Rh or Ir, and none confirms the model's growth from a chloride, or of a silicide or an aluminide. The model also missed our pass mark on published processes for Co, Cu, Ni, Pt, W and four nitrides, with no silicide or aluminide among them. They were listed beforehand, but the model was then changed after runs on closely related cycles, and a few weren't calculated. In rev-vdW-DF2 it grew the metal in 13 of 15 that did (7 if every adsorbate crowds every other, and 4 in RPBE), though two of those were only a Cu precursor's own decomposition. The count stayed at 13 until more of nitrogen's steps were added, which made it 14, but that came after these results had been seen, so the gain is no test. It grew the metal in just 2 of 12 more that had been set aside as poorer tests. It grew a conducting nitride in 2 of 10 that did, and only from 450 °C. Of 28 that gave an oxide, another nitride or nothing, it wrongly grew the conductor in 11 (4 with that crowding), and nothing in 14. With O₂ or O₃ as the only co-reactant, all 12 processes of Co, Cu, Ni and W really gave oxides, but it gave the metal in 7. It was off by a mean 122 K (23% of the absolute temperature; +89 K with its sign) in 11 lowest reported temperatures of growth, most of all on the nitrides, against 79 K for guessing their median. In 11 temperatures of decomposition, many only bounds and none on Cu or Ni, it was off by 264 K (51%; +264 K), or 135 K (26%; +84 K) with graphite, against 66 K. Those figures count as 650 °C the 2 that didn't grow below that, and the 7 that didn't decompose (1 with graphite)."], "members": [{"member": "Al(C2H5)3", "note": "None up to 923 K in r²SCAN+rVV10, optB88-vdW and RPBE. With shared crowding, none. The cycles already deposit from 373 K in rev-vdW-DF2 (solid C), 398 K in r²SCAN+rVV10 (solid Al2O3), 348 K in optB88-vdW (solid C) and 498 K in RPBE (solid C), and only the favouring of that solid keeps this from counting. How much of it would form wasn't calculated. Any metal from the precursor by itself grows at this compound face's rates, though it would soon cover the face, so such growth may be false. The precursor's carbon has no sink in the model's main runs, so any that stays shuts the face, and limits the growth by assumption. A lack of deposition by the precursor alone, or a window's upper end, is therefore no sign that it's stable. In the other limit, if its carbon can also become graphite with no barrier, which may be too easy, the precursor alone first goes on depositing at 300 °C in rev-vdW-DF2. Only bare C atoms and chains become graphite, so any other fragments can jam the face, and delay that by over 100 K. AlCl3 or RuCl3 (which is assumed to be as volatile as RuI3) leaves as fast as its vapour pressure in the model allows at 425 to 525 °C in rev-vdW-DF2; 375 to 625 °C in r²SCAN+rVV10; 75 and 425 to 500 °C in optB88-vdW. That rate is an upper bound, and the pressure can be several powers of ten off, so any etching, onset or end of growth there is unsure. In rev-vdW-DF2 at 175 to 400 °C a dose converts or removes nearly all of the main solid in the one layer within reach, so with a deeper reach it might go on.", "rev-vdW-DF2": 473.0}, {"member": "Al(CH3)2Cl and then H2", "note": "None up to 923 K in rev-vdW-DF2 and RPBE. The cycles already deposit from 448 K in rev-vdW-DF2 (solid C), 448 K in optB88-vdW (solid C) and 498 K in RPBE (solid C), and only the favouring of that solid keeps this from counting. How much of it would form wasn't calculated. Any metal from the precursor by itself grows at this compound face's rates, though it would soon cover the face, so such growth may be false. The precursor's carbon has no sink in the model's main runs, so any that stays shuts the face, and limits the growth by assumption. A lack of deposition by the precursor alone, or a window's upper end, is therefore no sign that it's stable. In the other limit, if its carbon can also become graphite with no barrier, which may be too easy, the precursor alone first goes on depositing at 300 °C in rev-vdW-DF2. Only bare C atoms and chains become graphite, so any other fragments can jam the face, and delay that by over 100 K. RuCl3 (which is assumed to be as volatile as RuI3) leaves as fast as its vapour pressure in the model allows at 425 to 525 °C in rev-vdW-DF2; 375 to 625 °C in r²SCAN+rVV10; 425 to 500 °C in optB88-vdW. That rate is an upper bound, and the pressure can be several powers of ten off, so any etching, onset or end of growth there is unsure. In rev-vdW-DF2 at 175 to 400 °C a dose converts or removes nearly all of the main solid in the one layer within reach, so with a deeper reach it might go on.", "r²SCAN+rVV10": 498.0, "optB88-vdW": 523.0}, {"member": "Al(CH3)3", "note": "None up to 923 K in r²SCAN+rVV10 and RPBE. With shared crowding, none. The cycles already deposit from 373 K in rev-vdW-DF2 (solid C), 423 K in r²SCAN+rVV10 (solid C) and 598 K in RPBE (solid C), and only the favouring of that solid keeps this from counting. How much of it would form wasn't calculated. Any metal from the precursor by itself grows at this compound face's rates, though it would soon cover the face, so such growth may be false. The precursor's carbon has no sink in the model's main runs, so any that stays shuts the face, and limits the growth by assumption. A lack of deposition by the precursor alone, or a window's upper end, is therefore no sign that it's stable. In the other limit, if its carbon can also become graphite with no barrier, which may be too easy, the precursor alone first goes on depositing at 300 °C in rev-vdW-DF2. Only bare C atoms and chains become graphite, so any other fragments can jam the face, and delay that by over 100 K. RuCl3 (which is assumed to be as volatile as RuI3) leaves as fast as its vapour pressure in the model allows at 425 to 525 °C in rev-vdW-DF2; 375 to 625 °C in r²SCAN+rVV10; 425 to 500 °C in optB88-vdW. That rate is an upper bound, and the pressure can be several powers of ten off, so any etching, onset or end of growth there is unsure. At 150 °C in rev-vdW-DF2; 225 °C in r²SCAN+rVV10; 325 °C in RPBE the cycles don't settle, but swing, and their mean is given. Such swings need the model's uniform layer, and may not be real. In rev-vdW-DF2 at 175 to 400 °C a dose converts or removes nearly all of the main solid in the one layer within reach, so with a deeper reach it might go on.", "rev-vdW-DF2": 473.0, "optB88-vdW": 448.0}, {"member": "Al(CH3)3 and then H2", "note": "None up to 923 K in RPBE. With shared crowding, none. The cycles already deposit from 448 K in rev-vdW-DF2 (solid C) and 573 K in RPBE (solid C), and only the favouring of that solid keeps this from counting. How much of it would form wasn't calculated. Any metal from the precursor by itself grows at this compound face's rates, though it would soon cover the face, so such growth may be false. The precursor's carbon has no sink in the model's main runs, so any that stays shuts the face, and limits the growth by assumption. A lack of deposition by the precursor alone, or a window's upper end, is therefore no sign that it's stable. In the other limit, if its carbon can also become graphite with no barrier, which may be too easy, the precursor alone first goes on depositing at 300 °C in rev-vdW-DF2. Only bare C atoms and chains become graphite, so any other fragments can jam the face, and delay that by over 100 K. AlCl3 or RuCl3 (which is assumed to be as volatile as RuI3) leaves as fast as its vapour pressure in the model allows at 425 to 525 °C in rev-vdW-DF2; 375 to 625 °C in r²SCAN+rVV10; 50 and 425 to 500 °C in optB88-vdW. That rate is an upper bound, and the pressure can be several powers of ten off, so any etching, onset or end of growth there is unsure. Growth counts as self-limited at 300 to 350 °C in RPBE, but may not be saturated, since at up to 100 K less the deposit rises steeply with a longer dose. At 175 °C in rev-vdW-DF2; 225 °C in r²SCAN+rVV10 the cycles don't settle, but swing, and their mean is given. Such swings need the model's uniform layer, and may not be real. In rev-vdW-DF2 at 150 to 400 °C a dose converts or removes nearly all of the main solid in the one layer within reach, so with a deeper reach it might go on.", "rev-vdW-DF2": 473.0, "r²SCAN+rVV10": 498.0, "optB88-vdW": 448.0}, {"member": "Al(CH3CH(CH2)CH3)3", "note": "None up to 923 K in rev-vdW-DF2, r²SCAN+rVV10, optB88-vdW and RPBE. The cycles already deposit from 598 K in rev-vdW-DF2 (solid C), 398 K in r²SCAN+rVV10 (solid C) and 348 K in optB88-vdW (solid C), and only the favouring of that solid keeps this from counting. How much of it would form wasn't calculated. Any metal from the precursor by itself grows at this compound face's rates, though it would soon cover the face, so such growth may be false. The precursor's carbon has no sink in the model's main runs, so any that stays shuts the face, and limits the growth by assumption. A lack of deposition by the precursor alone, or a window's upper end, is therefore no sign that it's stable. In the other limit, if its carbon can also become graphite with no barrier, which may be too easy, the precursor alone first goes on depositing at 300 °C in rev-vdW-DF2. Only bare C atoms and chains become graphite, so any other fragments can jam the face, and delay that by over 100 K. AlCl3 or RuCl3 (which is assumed to be as volatile as RuI3) leaves as fast as its vapour pressure in the model allows at 425 to 525 °C in rev-vdW-DF2; 375 to 625 °C in r²SCAN+rVV10; 50 to 75 and 425 to 500 °C in optB88-vdW. That rate is an upper bound, and the pressure can be several powers of ten off, so any etching, onset or end of growth there is unsure. Growth counts as self-limited at 300 to 375 °C in rev-vdW-DF2, though it's unlimited at a lower temperature. Only thresholds tell the two apart, so it may still rise in step with the dose. At 125 to 200 and 325 °C in r²SCAN+rVV10; 125 °C in optB88-vdW the cycles don't settle, but swing, and their mean is given. Such swings need the model's uniform layer, and may not be real. In rev-vdW-DF2 at 125 to 400 °C a dose converts or removes nearly all of the main solid in the one layer within reach, so with a deeper reach it might go on."}, {"member": "Al(N(CH3)2)3 and then H2", "note": "None up to 923 K in RPBE. With shared crowding, none. At 325 °C rev-vdW-DF2 favours solid C after Al(N(CH3)2)3, by 1.22 eV an atom; and AlN after H2, by 0.77 eV an atom. The model keeps such atoms on top, for another dose to remove, so a real film may be less pure, or that solid. Any metal from the precursor by itself grows at this compound face's rates, though it would soon cover the face, so such growth may be false. The precursor's carbon has no sink in the model's main runs, so any that stays shuts the face, and limits the growth by assumption. A lack of deposition by the precursor alone, or a window's upper end, is therefore no sign that it's stable. In the other limit, if its carbon can also become graphite with no barrier, which may be too easy, the precursor alone first goes on depositing at 300 °C in rev-vdW-DF2. Only bare C atoms and chains become graphite, so any other fragments can jam the face, and delay that by over 100 K. RuCl3 (which is assumed to be as volatile as RuI3) leaves as fast as its vapour pressure in the model allows at 425 to 525 °C in rev-vdW-DF2; 375 to 625 °C in r²SCAN+rVV10; 425 to 500 °C in optB88-vdW. That rate is an upper bound, and the pressure can be several powers of ten off, so any etching, onset or end of growth there is unsure. At 300 °C in rev-vdW-DF2; 375 °C in r²SCAN+rVV10; 75 and 275 °C in optB88-vdW the cycles don't settle, but swing, and their mean is given. Such swings need the model's uniform layer, and may not be real. In rev-vdW-DF2 at 275 to 400 °C a dose converts or removes nearly all of the main solid in the one layer within reach, so with a deeper reach it might go on.", "rev-vdW-DF2": 573.0, "r²SCAN+rVV10": 648.0, "optB88-vdW": 548.0}, {"member": "AlCl3 and then H2", "note": "None up to 923 K in rev-vdW-DF2, r²SCAN+rVV10, optB88-vdW and RPBE. Any metal from the precursor by itself grows at this compound face's rates, though it would soon cover the face, so such growth may be false. The precursor's carbon has no sink in the model's main runs, so any that stays shuts the face, and limits the growth by assumption. A lack of deposition by the precursor alone, or a window's upper end, is therefore no sign that it's stable. In the other limit, if its carbon can also become graphite with no barrier, which may be too easy, the precursor alone first goes on depositing at 300 °C in rev-vdW-DF2. Only bare C atoms and chains become graphite, so any other fragments can jam the face, and delay that by over 100 K. RuCl3 (which is assumed to be as volatile as RuI3) leaves as fast as its vapour pressure in the model allows at 425 to 525 °C in rev-vdW-DF2; 375 to 625 °C in r²SCAN+rVV10; 425 to 500 °C in optB88-vdW. That rate is an upper bound, and the pressure can be several powers of ten off, so any etching, onset or end of growth there is unsure."}, {"member": "AlH(CH3)2", "note": "None up to 923 K in rev-vdW-DF2, r²SCAN+rVV10, optB88-vdW and RPBE. The cycles already deposit from 373 K in optB88-vdW (solid C) and 348 K in RPBE (solid C), and only the favouring of that solid keeps this from counting. How much of it would form wasn't calculated. Any metal from the precursor by itself grows at this compound face's rates, though it would soon cover the face, so such growth may be false. The precursor's carbon has no sink in the model's main runs, so any that stays shuts the face, and limits the growth by assumption. A lack of deposition by the precursor alone, or a window's upper end, is therefore no sign that it's stable. In the other limit, if its carbon can also become graphite with no barrier, which may be too easy, the precursor alone first goes on depositing at 300 °C in rev-vdW-DF2. Only bare C atoms and chains become graphite, so any other fragments can jam the face, and delay that by over 100 K. RuCl3 (which is assumed to be as volatile as RuI3) leaves as fast as its vapour pressure in the model allows at 425 to 525 °C in rev-vdW-DF2; 375 to 625 °C in r²SCAN+rVV10; 425 to 500 °C in optB88-vdW. That rate is an upper bound, and the pressure can be several powers of ten off, so any etching, onset or end of growth there is unsure. At 150 °C in optB88-vdW; 225 °C in RPBE the cycles don't settle, but swing, and their mean is given. Such swings need the model's uniform layer, and may not be real. In rev-vdW-DF2 at 150 to 400 °C a dose converts or removes nearly all of the main solid in the one layer within reach, so with a deeper reach it might go on."}, {"member": "AlH3(N(CH3)3)", "note": "None up to 923 K in rev-vdW-DF2, r²SCAN+rVV10, optB88-vdW and RPBE. Any metal from the precursor by itself grows at this compound face's rates, though it would soon cover the face, so such growth may be false. The precursor's carbon has no sink in the model's main runs, so any that stays shuts the face, and limits the growth by assumption. A lack of deposition by the precursor alone, or a window's upper end, is therefore no sign that it's stable. In the other limit, if its carbon can also become graphite with no barrier, which may be too easy, the precursor alone first goes on depositing at 300 °C in rev-vdW-DF2. Only bare C atoms and chains become graphite, so any other fragments can jam the face, and delay that by over 100 K. No calculated solid limits how fast AlHCl2 can leave, so that volatility is assumed. AlCl or RuCl3 (which is assumed to be as volatile as RuI3) leaves as fast as its vapour pressure in the model allows at 200 to 225 and 425 to 525 °C in rev-vdW-DF2; 300 to 625 °C in r²SCAN+rVV10; 150 to 225 and 425 to 500 °C in optB88-vdW. That rate is an upper bound, and the pressure can be several powers of ten off, so any etching, onset or end of growth there is unsure. At 275 to 300 °C in r²SCAN+rVV10; 50 °C in optB88-vdW the cycles don't settle, but swing, and their mean is given. Such swings need the model's uniform layer, and may not be real. In rev-vdW-DF2 at 100 to 400 °C a dose converts or removes nearly all of the main solid in the one layer within reach, so with a deeper reach it might go on."}], "agreement": {"margin": 25.0, "all methods": {"on_each_member's_sign": {"agree": 4, "disagree": 0}, "on_each_pair's_order": {"agree": 2, "disagree": 0, "too_close_to_tell": 3}}, "optB88-vdW against rev-vdW-DF2": {"on_each_member's_sign": {"agree": 3, "disagree": 0}, "on_each_pair's_order": {"agree": 2, "disagree": 0, "too_close_to_tell": 1}, "mean_difference": -25.0, "mean_absolute_difference_as_percent_of_the_mean_size": 4.9, "mean_absolute_difference_in_changes_between_members_as_percent_of_their_mean_size": 0.0}, "r²SCAN+rVV10 against rev-vdW-DF2": {"on_each_member's_sign": {"agree": 2, "disagree": 0}, "on_each_pair's_order": {"agree": 1, "disagree": 0}, "mean_difference": 50.0, "mean_absolute_difference_as_percent_of_the_mean_size": 9.6, "mean_absolute_difference_in_changes_between_members_as_percent_of_their_mean_size": 50.0}}}, {"quantity": "the width of the film's window of self-limited growth up to 400 °C, in K (25 for each temperature in it)", "methods_and_checks": ["Our own mean-field simulations of thermal ALD on one face of the film, every 25 °C from 50 to 650 °C, with rate constants from plane-wave DFT: rev-vdW-DF2's structures and vibrations, and each functional's single points. Doses are 10 Pa of the precursor for 2 s and 100 Pa of each co-reactant for 10 s. optB88-vdW is close kin to rev-vdW-DF2, and RPBE has no dispersion, which can give a molecule a false barrier to landing. The model has only the film's own surface and buries free carbon only where a quantity says so, so it can miss the decomposition that ends a real window. It assumes that by-products never return, so that an uphill cycle can run, that a dose of Si or B limits itself, and that just one layer of a compound film can react in a cycle, and mixes freely. It also assumes that H and a co-reactant's own species don't crowd the precursor's, though in DFT's layers they do. Many windows rest on that, so a note gives rev-vdW-DF2's value with shared crowding where it differs. Each cycle has its own list of steps, whose choice can change a carbon-bearing precursor's growth hundreds of times, and decide whether there is any. A full layer can jam, since a step's products need their whole size in it, which can give a false lack of growth. Growth can be very sensitive to those sizes: making one residue 7% smaller cut one cycle's a hundredfold, and giving fragments that differ only in H their own sizes, in place of one, moved some onsets by over 200 K, in several functionals alike. Growth counts as the film's where it's near its composition, the precursor doesn't go on depositing with its residues, and no one foreign solid stays favoured, with over one atom a nm² of its foreign elements on the face, through all the doses (in unlimited growth, the precursor's) of the last cycle, or of most of the last ones where they swing. One usually is after some dose, so a real film may be impure. Growth doesn't count as self-limited where a longer dose of the precursor, or of a co-reactant with Al or Zn, was found to raise the deposit steeply, to several layers. All four functionals put every checked deposition from a halide, a carbonyl or RuO4 too far uphill, by about half of its enthalpy's mean size, so a lack of growth, or etching, may be false even where they agree. This model missed our pass mark against published processes (70% of each outcome right, and temperatures within 50 K, better than guessing their median and 75% in order). So did an earlier version, whose cases guided its changes. It ran at its own doses, on flat faces, and is fitted to no case, but wasn't built blind to any. Growth counted, self-limited or not, at any temperature that the paper tried, unless one foreign solid stayed favoured. The figures are rev-vdW-DF2's. Its new cases are too few for a pass. Of 6 processes that grew the metal, it grew it in 3, but all of those are just old cases with one more dose. In 6 that grew an oxide or a nitride, it grew no metal, but nothing else either. For 7 precursors, its temperatures of decomposition were a mean 219 K from the published ones (42% of the absolute temperature; +162 K with its sign), or 120 K (23%; +40 K) if their carbon can become graphite, against 85 K for guessing their median. Many of the published ones are only upper bounds, and one is disputed. On the old cases, which are no test of the changes, it grew the metal in 19 of the 24 that did (RPBE in 4, and rev-vdW-DF2 in 2 if every adsorbate crowds every other), and wrongly in 3 of the 11 that didn't. It was off by 78 K (16%; +58 K) in 18 lowest reported temperatures of growth, against 47 K for guessing, and by 267 K (50%; +255 K) in 8 of decomposition, or 126 K (24%; +37 K) with graphite, against 86 K. Temperatures outside 50 to 650 °C count as those ends, and without graphite 9 of the 15 precursors didn't decompose below 650 °C. Most of the processes that grew the metal burn the ligands of Ru, Rh or Ir, and none confirms the model's growth from a chloride, or of a silicide or an aluminide. The model also missed our pass mark on published processes for Co, Cu, Ni, Pt, W and four nitrides, with no silicide or aluminide among them. They were listed beforehand, but the model was then changed after runs on closely related cycles, and a few weren't calculated. In rev-vdW-DF2 it grew the metal in 13 of 15 that did (7 if every adsorbate crowds every other, and 4 in RPBE), though two of those were only a Cu precursor's own decomposition. The count stayed at 13 until more of nitrogen's steps were added, which made it 14, but that came after these results had been seen, so the gain is no test. It grew the metal in just 2 of 12 more that had been set aside as poorer tests. It grew a conducting nitride in 2 of 10 that did, and only from 450 °C. Of 28 that gave an oxide, another nitride or nothing, it wrongly grew the conductor in 11 (4 with that crowding), and nothing in 14. With O₂ or O₃ as the only co-reactant, all 12 processes of Co, Cu, Ni and W really gave oxides, but it gave the metal in 7. It was off by a mean 122 K (23% of the absolute temperature; +89 K with its sign) in 11 lowest reported temperatures of growth, most of all on the nitrides, against 79 K for guessing their median. In 11 temperatures of decomposition, many only bounds and none on Cu or Ni, it was off by 264 K (51%; +264 K), or 135 K (26%; +84 K) with graphite, against 66 K. Those figures count as 650 °C the 2 that didn't grow below that, and the 7 that didn't decompose (1 with graphite)."], "members": [{"member": "Al(C2H5)3", "note": "Any metal from the precursor by itself grows at this compound face's rates, though it would soon cover the face, so such growth may be false. The precursor's carbon has no sink in the model's main runs, so any that stays shuts the face, and limits the growth by assumption. A lack of deposition by the precursor alone, or a window's upper end, is therefore no sign that it's stable. In the other limit, if its carbon can also become graphite with no barrier, which may be too easy, the precursor alone first goes on depositing at 300 °C in rev-vdW-DF2. Only bare C atoms and chains become graphite, so any other fragments can jam the face, and delay that by over 100 K. AlCl3 or RuCl3 (which is assumed to be as volatile as RuI3) leaves as fast as its vapour pressure in the model allows at 425 to 525 °C in rev-vdW-DF2; 375 to 625 °C in r²SCAN+rVV10; 75 and 425 to 500 °C in optB88-vdW. That rate is an upper bound, and the pressure can be several powers of ten off, so any etching, onset or end of growth there is unsure. In rev-vdW-DF2 at 175 to 400 °C a dose converts or removes nearly all of the main solid in the one layer within reach, so with a deeper reach it might go on.", "rev-vdW-DF2": 0.0, "r²SCAN+rVV10": 0.0, "optB88-vdW": 0.0, "RPBE": 0.0}, {"member": "Al(CH3)2Cl and then H2", "note": "Any metal from the precursor by itself grows at this compound face's rates, though it would soon cover the face, so such growth may be false. The precursor's carbon has no sink in the model's main runs, so any that stays shuts the face, and limits the growth by assumption. A lack of deposition by the precursor alone, or a window's upper end, is therefore no sign that it's stable. In the other limit, if its carbon can also become graphite with no barrier, which may be too easy, the precursor alone first goes on depositing at 300 °C in rev-vdW-DF2. Only bare C atoms and chains become graphite, so any other fragments can jam the face, and delay that by over 100 K. RuCl3 (which is assumed to be as volatile as RuI3) leaves as fast as its vapour pressure in the model allows at 425 to 525 °C in rev-vdW-DF2; 375 to 625 °C in r²SCAN+rVV10; 425 to 500 °C in optB88-vdW. That rate is an upper bound, and the pressure can be several powers of ten off, so any etching, onset or end of growth there is unsure. In rev-vdW-DF2 at 175 to 400 °C a dose converts or removes nearly all of the main solid in the one layer within reach, so with a deeper reach it might go on.", "rev-vdW-DF2": 0.0, "r²SCAN+rVV10": 25.0, "optB88-vdW": 0.0, "RPBE": 0.0}, {"member": "Al(CH3)3", "note": "Any metal from the precursor by itself grows at this compound face's rates, though it would soon cover the face, so such growth may be false. The precursor's carbon has no sink in the model's main runs, so any that stays shuts the face, and limits the growth by assumption. A lack of deposition by the precursor alone, or a window's upper end, is therefore no sign that it's stable. In the other limit, if its carbon can also become graphite with no barrier, which may be too easy, the precursor alone first goes on depositing at 300 °C in rev-vdW-DF2. Only bare C atoms and chains become graphite, so any other fragments can jam the face, and delay that by over 100 K. RuCl3 (which is assumed to be as volatile as RuI3) leaves as fast as its vapour pressure in the model allows at 425 to 525 °C in rev-vdW-DF2; 375 to 625 °C in r²SCAN+rVV10; 425 to 500 °C in optB88-vdW. That rate is an upper bound, and the pressure can be several powers of ten off, so any etching, onset or end of growth there is unsure. At 150 °C in rev-vdW-DF2; 225 °C in r²SCAN+rVV10; 325 °C in RPBE the cycles don't settle, but swing, and their mean is given. Such swings need the model's uniform layer, and may not be real. In rev-vdW-DF2 at 175 to 400 °C a dose converts or removes nearly all of the main solid in the one layer within reach, so with a deeper reach it might go on.", "rev-vdW-DF2": 0.0, "r²SCAN+rVV10": 0.0, "optB88-vdW": 0.0, "RPBE": 0.0}, {"member": "Al(CH3)3 and then H2", "note": "Any metal from the precursor by itself grows at this compound face's rates, though it would soon cover the face, so such growth may be false. The precursor's carbon has no sink in the model's main runs, so any that stays shuts the face, and limits the growth by assumption. A lack of deposition by the precursor alone, or a window's upper end, is therefore no sign that it's stable. In the other limit, if its carbon can also become graphite with no barrier, which may be too easy, the precursor alone first goes on depositing at 300 °C in rev-vdW-DF2. Only bare C atoms and chains become graphite, so any other fragments can jam the face, and delay that by over 100 K. AlCl3 or RuCl3 (which is assumed to be as volatile as RuI3) leaves as fast as its vapour pressure in the model allows at 425 to 525 °C in rev-vdW-DF2; 375 to 625 °C in r²SCAN+rVV10; 50 and 425 to 500 °C in optB88-vdW. That rate is an upper bound, and the pressure can be several powers of ten off, so any etching, onset or end of growth there is unsure. Growth counts as self-limited at 300 to 350 °C in RPBE, but may not be saturated, since at up to 100 K less the deposit rises steeply with a longer dose. At 175 °C in rev-vdW-DF2; 225 °C in r²SCAN+rVV10 the cycles don't settle, but swing, and their mean is given. Such swings need the model's uniform layer, and may not be real. In rev-vdW-DF2 at 150 to 400 °C a dose converts or removes nearly all of the main solid in the one layer within reach, so with a deeper reach it might go on.", "rev-vdW-DF2": 0.0, "r²SCAN+rVV10": 25.0, "optB88-vdW": 0.0, "RPBE": 0.0}, {"member": "Al(CH3CH(CH2)CH3)3", "note": "Any metal from the precursor by itself grows at this compound face's rates, though it would soon cover the face, so such growth may be false. The precursor's carbon has no sink in the model's main runs, so any that stays shuts the face, and limits the growth by assumption. A lack of deposition by the precursor alone, or a window's upper end, is therefore no sign that it's stable. In the other limit, if its carbon can also become graphite with no barrier, which may be too easy, the precursor alone first goes on depositing at 300 °C in rev-vdW-DF2. Only bare C atoms and chains become graphite, so any other fragments can jam the face, and delay that by over 100 K. AlCl3 or RuCl3 (which is assumed to be as volatile as RuI3) leaves as fast as its vapour pressure in the model allows at 425 to 525 °C in rev-vdW-DF2; 375 to 625 °C in r²SCAN+rVV10; 50 to 75 and 425 to 500 °C in optB88-vdW. That rate is an upper bound, and the pressure can be several powers of ten off, so any etching, onset or end of growth there is unsure. Growth counts as self-limited at 300 to 375 °C in rev-vdW-DF2, though it's unlimited at a lower temperature. Only thresholds tell the two apart, so it may still rise in step with the dose. At 125 to 200 and 325 °C in r²SCAN+rVV10; 125 °C in optB88-vdW the cycles don't settle, but swing, and their mean is given. Such swings need the model's uniform layer, and may not be real. In rev-vdW-DF2 at 125 to 400 °C a dose converts or removes nearly all of the main solid in the one layer within reach, so with a deeper reach it might go on.", "rev-vdW-DF2": 0.0, "r²SCAN+rVV10": 0.0, "optB88-vdW": 0.0, "RPBE": 0.0}, {"member": "Al(N(CH3)2)3 and then H2", "note": "With shared crowding, 0 K. At 325 °C rev-vdW-DF2 favours solid C after Al(N(CH3)2)3, by 1.22 eV an atom; and AlN after H2, by 0.77 eV an atom. The model keeps such atoms on top, for another dose to remove, so a real film may be less pure, or that solid. Any metal from the precursor by itself grows at this compound face's rates, though it would soon cover the face, so such growth may be false. The precursor's carbon has no sink in the model's main runs, so any that stays shuts the face, and limits the growth by assumption. A lack of deposition by the precursor alone, or a window's upper end, is therefore no sign that it's stable. In the other limit, if its carbon can also become graphite with no barrier, which may be too easy, the precursor alone first goes on depositing at 300 °C in rev-vdW-DF2. Only bare C atoms and chains become graphite, so any other fragments can jam the face, and delay that by over 100 K. RuCl3 (which is assumed to be as volatile as RuI3) leaves as fast as its vapour pressure in the model allows at 425 to 525 °C in rev-vdW-DF2; 375 to 625 °C in r²SCAN+rVV10; 425 to 500 °C in optB88-vdW. That rate is an upper bound, and the pressure can be several powers of ten off, so any etching, onset or end of growth there is unsure. At 300 °C in rev-vdW-DF2; 375 °C in r²SCAN+rVV10; 75 and 275 °C in optB88-vdW the cycles don't settle, but swing, and their mean is given. Such swings need the model's uniform layer, and may not be real. In rev-vdW-DF2 at 275 to 400 °C a dose converts or removes nearly all of the main solid in the one layer within reach, so with a deeper reach it might go on.", "rev-vdW-DF2": 50.0, "r²SCAN+rVV10": 25.0, "optB88-vdW": 75.0, "RPBE": 0.0}, {"member": "AlCl3 and then H2", "note": "Any metal from the precursor by itself grows at this compound face's rates, though it would soon cover the face, so such growth may be false. The precursor's carbon has no sink in the model's main runs, so any that stays shuts the face, and limits the growth by assumption. A lack of deposition by the precursor alone, or a window's upper end, is therefore no sign that it's stable. In the other limit, if its carbon can also become graphite with no barrier, which may be too easy, the precursor alone first goes on depositing at 300 °C in rev-vdW-DF2. Only bare C atoms and chains become graphite, so any other fragments can jam the face, and delay that by over 100 K. RuCl3 (which is assumed to be as volatile as RuI3) leaves as fast as its vapour pressure in the model allows at 425 to 525 °C in rev-vdW-DF2; 375 to 625 °C in r²SCAN+rVV10; 425 to 500 °C in optB88-vdW. That rate is an upper bound, and the pressure can be several powers of ten off, so any etching, onset or end of growth there is unsure.", "rev-vdW-DF2": 0.0, "r²SCAN+rVV10": 0.0, "optB88-vdW": 0.0, "RPBE": 0.0}, {"member": "AlH(CH3)2", "note": "Any metal from the precursor by itself grows at this compound face's rates, though it would soon cover the face, so such growth may be false. The precursor's carbon has no sink in the model's main runs, so any that stays shuts the face, and limits the growth by assumption. A lack of deposition by the precursor alone, or a window's upper end, is therefore no sign that it's stable. In the other limit, if its carbon can also become graphite with no barrier, which may be too easy, the precursor alone first goes on depositing at 300 °C in rev-vdW-DF2. Only bare C atoms and chains become graphite, so any other fragments can jam the face, and delay that by over 100 K. RuCl3 (which is assumed to be as volatile as RuI3) leaves as fast as its vapour pressure in the model allows at 425 to 525 °C in rev-vdW-DF2; 375 to 625 °C in r²SCAN+rVV10; 425 to 500 °C in optB88-vdW. That rate is an upper bound, and the pressure can be several powers of ten off, so any etching, onset or end of growth there is unsure. At 150 °C in optB88-vdW; 225 °C in RPBE the cycles don't settle, but swing, and their mean is given. Such swings need the model's uniform layer, and may not be real. In rev-vdW-DF2 at 150 to 400 °C a dose converts or removes nearly all of the main solid in the one layer within reach, so with a deeper reach it might go on.", "rev-vdW-DF2": 0.0, "r²SCAN+rVV10": 0.0, "optB88-vdW": 0.0, "RPBE": 0.0}, {"member": "AlH3(N(CH3)3)", "note": "Any metal from the precursor by itself grows at this compound face's rates, though it would soon cover the face, so such growth may be false. The precursor's carbon has no sink in the model's main runs, so any that stays shuts the face, and limits the growth by assumption. A lack of deposition by the precursor alone, or a window's upper end, is therefore no sign that it's stable. In the other limit, if its carbon can also become graphite with no barrier, which may be too easy, the precursor alone first goes on depositing at 300 °C in rev-vdW-DF2. Only bare C atoms and chains become graphite, so any other fragments can jam the face, and delay that by over 100 K. No calculated solid limits how fast AlHCl2 can leave, so that volatility is assumed. AlCl or RuCl3 (which is assumed to be as volatile as RuI3) leaves as fast as its vapour pressure in the model allows at 200 to 225 and 425 to 525 °C in rev-vdW-DF2; 300 to 625 °C in r²SCAN+rVV10; 150 to 225 and 425 to 500 °C in optB88-vdW. That rate is an upper bound, and the pressure can be several powers of ten off, so any etching, onset or end of growth there is unsure. At 275 to 300 °C in r²SCAN+rVV10; 50 °C in optB88-vdW the cycles don't settle, but swing, and their mean is given. Such swings need the model's uniform layer, and may not be real. In rev-vdW-DF2 at 100 to 400 °C a dose converts or removes nearly all of the main solid in the one layer within reach, so with a deeper reach it might go on.", "rev-vdW-DF2": 0.0, "r²SCAN+rVV10": 0.0, "optB88-vdW": 0.0, "RPBE": 0.0}], "agreement": {"margin": 25.0, "all methods but RPBE": {"on_each_member's_sign": {"agree": 0, "disagree": 0, "too_close_to_tell": 9}, "on_each_pair's_order": {"agree": 0, "disagree": 0, "too_close_to_tell": 36}}, "all methods": {"on_each_member's_sign": {"agree": 0, "disagree": 0, "too_close_to_tell": 9}, "on_each_pair's_order": {"agree": 0, "disagree": 0, "too_close_to_tell": 36}}, "r²SCAN+rVV10 against rev-vdW-DF2": {"on_each_member's_sign": {"agree": 0, "disagree": 0, "too_close_to_tell": 9}, "on_each_pair's_order": {"agree": 0, "disagree": 0, "too_close_to_tell": 36}, "mean_difference": 2.78, "mean_absolute_difference_as_percent_of_the_mean_size": null, "mean_absolute_difference_in_changes_between_members_as_percent_of_their_mean_size": null}, "optB88-vdW against rev-vdW-DF2": {"on_each_member's_sign": {"agree": 1, "disagree": 0, "too_close_to_tell": 8}, "on_each_pair's_order": {"agree": 8, "disagree": 0, "too_close_to_tell": 28}, "mean_difference": 2.78, "mean_absolute_difference_as_percent_of_the_mean_size": null, "mean_absolute_difference_in_changes_between_members_as_percent_of_their_mean_size": null}, "RPBE against rev-vdW-DF2": {"on_each_member's_sign": {"agree": 0, "disagree": 0, "too_close_to_tell": 9}, "on_each_pair's_order": {"agree": 0, "disagree": 0, "too_close_to_tell": 36}, "mean_difference": -5.56, "mean_absolute_difference_as_percent_of_the_mean_size": null, "mean_absolute_difference_in_changes_between_members_as_percent_of_their_mean_size": null}}}]}